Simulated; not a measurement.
{"series": "Thermal ALD on Co(0001) from Co(CH2CHCH2)(CO)3", "what_changes": "the co-reactant", "about": "These values are gathered from the members' own records, and the series may have further members that aren't given here. A pair of members is compared in the methods that have both. The methods disagree on it if two put it in opposite orders, each by more than any stated margin, and it's otherwise too close to tell if one is within that margin. Signs are counted likewise. A percentage is null where the mean size is within the margin. Agreement between methods doesn't show that they're right.", "quantities": [{"quantity": "the lowest temperature at which the film grows, limited or not, in K", "methods_and_checks": ["Our own mean-field simulations of thermal ALD on one face of the film, every 25 °C from 50 to 650 °C, with rate constants from plane-wave DFT: rev-vdW-DF2's structures and vibrations, and each functional's single points. Doses are 10 Pa of the precursor for 2 s and 100 Pa of each co-reactant for 10 s. optB88-vdW is close kin to rev-vdW-DF2, and RPBE has no dispersion, which can give a molecule a false barrier to landing. The model has only the film's own surface and buries free carbon only where a quantity says so, so it can miss the decomposition that ends a real window. It assumes that by-products never return, so that an uphill cycle can run, that a dose of Si or B limits itself, and that just one layer of a compound film can react in a cycle, and mixes freely. It also assumes that H and a co-reactant's own species don't crowd the precursor's, though in DFT's layers they do. Many windows rest on that, so a note gives rev-vdW-DF2's value with shared crowding where it differs. Each cycle has its own list of steps, whose choice can change a carbon-bearing precursor's growth hundreds of times, and decide whether there is any. A full layer can jam, since a step's products need their whole size in it, which can give a false lack of growth. Growth can be very sensitive to those sizes: making one residue 7% smaller cut one cycle's a hundredfold, and giving fragments that differ only in H their own sizes, in place of one, moved some onsets by over 200 K, in several functionals alike. Growth counts as the film's where it's near its composition, the precursor doesn't go on depositing with its residues, and no one foreign solid stays favoured, with over one atom a nm² of its foreign elements on the face, through all the doses (in unlimited growth, the precursor's) of the last cycle, or of most of the last ones where they swing. One usually is after some dose, so a real film may be impure. Growth doesn't count as self-limited where a longer dose of the precursor, or of a co-reactant with Al or Zn, was found to raise the deposit steeply, to several layers. All four functionals put every checked deposition from a halide, a carbonyl or RuO4 too far uphill, by about half of its enthalpy's mean size, so a lack of growth, or etching, may be false even where they agree. This model missed our pass mark against published processes (70% of each outcome right, and temperatures within 50 K, better than guessing their median and 75% in order). So did an earlier version, whose cases guided its changes. It ran at its own doses, on flat faces, and is fitted to no case, but wasn't built blind to any. Growth counted, self-limited or not, at any temperature that the paper tried, unless one foreign solid stayed favoured. The figures are rev-vdW-DF2's. Its new cases are too few for a pass. Of 6 processes that grew the metal, it grew it in 3, but all of those are just old cases with one more dose. In 6 that grew an oxide or a nitride, it grew no metal, but nothing else either. For 7 precursors, its temperatures of decomposition were a mean 219 K from the published ones (42% of the absolute temperature; +162 K with its sign), or 120 K (23%; +40 K) if their carbon can become graphite, against 85 K for guessing their median. Many of the published ones are only upper bounds, and one is disputed. On the old cases, which are no test of the changes, it grew the metal in 19 of the 24 that did (RPBE in 4, and rev-vdW-DF2 in 2 if every adsorbate crowds every other), and wrongly in 3 of the 11 that didn't. It was off by 78 K (16%; +58 K) in 18 lowest reported temperatures of growth, against 47 K for guessing, and by 267 K (50%; +255 K) in 8 of decomposition, or 126 K (24%; +37 K) with graphite, against 86 K. Temperatures outside 50 to 650 °C count as those ends, and without graphite 9 of the 15 precursors didn't decompose below 650 °C. Most of the processes that grew the metal burn the ligands of Ru, Rh or Ir, and none confirms the model's growth from a chloride, or of a silicide or an aluminide. The model also missed our pass mark on published processes for Co, Cu, Ni, Pt, W and four nitrides, with no silicide or aluminide among them. They were listed beforehand, but the model was then changed after runs on closely related cycles, and a few weren't calculated. In rev-vdW-DF2 it grew the metal in 13 of 15 that did (7 if every adsorbate crowds every other, and 4 in RPBE), though two of those were only a Cu precursor's own decomposition. The count stayed at 13 until more of nitrogen's steps were added, which made it 14, but that came after these results had been seen, so the gain is no test. It grew the metal in just 2 of 12 more that had been set aside as poorer tests. It grew a conducting nitride in 2 of 10 that did, and only from 450 °C. Of 28 that gave an oxide, another nitride or nothing, it wrongly grew the conductor in 11 (4 with that crowding), and nothing in 14. With O₂ or O₃ as the only co-reactant, all 12 processes of Co, Cu, Ni and W really gave oxides, but it gave the metal in 7. It was off by a mean 122 K (23% of the absolute temperature; +89 K with its sign) in 11 lowest reported temperatures of growth, most of all on the nitrides, against 79 K for guessing their median. In 11 temperatures of decomposition, many only bounds and none on Cu or Ni, it was off by 264 K (51%; +264 K), or 135 K (26%; +84 K) with graphite, against 66 K. Those figures count as 650 °C the 2 that didn't grow below that, and the 7 that didn't decompose (1 with graphite)."], "members": [{"member": "(CH3)2NNH2", "note": "None up to 923 K in rev-vdW-DF2, r²SCAN+rVV10, optB88-vdW and RPBE. The cycles already deposit from 473 K in r²SCAN+rVV10 (solid C), and only the favouring of that solid keeps this from counting. How much of it would form wasn't calculated. With no Hubbard U, rev-vdW-DF2 forms CoO from its elements with a static energy of -1.58 eV, 32% less in size than r²SCAN+rVV10's -2.33, so it may miss an oxide. The precursor's carbon has no sink in the model's main runs, so any that stays shuts the face, and limits the growth by assumption. A lack of deposition by the precursor alone, or a window's upper end, is therefore no sign that it's stable. In the other limit, if its carbon can also become graphite with no barrier, which may be too easy, the precursor alone first goes on depositing at 100 °C in rev-vdW-DF2. Only bare C atoms and chains become graphite, so any other fragments can jam the face, and delay that by over 100 K. Near or below the simulated amounts of C*, DFT's layers rebuild the face or react, so their saturation is unsure, and a real face may go on reacting."}, {"member": "(CH3)3CNH2", "note": "None up to 923 K in rev-vdW-DF2, r²SCAN+rVV10, optB88-vdW and RPBE. The cycles already deposit from 473 K in r²SCAN+rVV10 (solid C), and only the favouring of that solid keeps this from counting. How much of it would form wasn't calculated. With no Hubbard U, rev-vdW-DF2 forms CoO from its elements with a static energy of -1.58 eV, 32% less in size than r²SCAN+rVV10's -2.33, so it may miss an oxide. The precursor's carbon has no sink in the model's main runs, so any that stays shuts the face, and limits the growth by assumption. A lack of deposition by the precursor alone, or a window's upper end, is therefore no sign that it's stable. In the other limit, if its carbon can also become graphite with no barrier, which may be too easy, the precursor alone first goes on depositing at 100 °C in rev-vdW-DF2. Only bare C atoms and chains become graphite, so any other fragments can jam the face, and delay that by over 100 K. Near or below the simulated amounts of C*, DFT's layers rebuild the face or react, so their saturation is unsure, and a real face may go on reacting."}, {"member": "CH3CH(CH3)OH", "note": "None up to 923 K in rev-vdW-DF2, r²SCAN+rVV10, optB88-vdW and RPBE. The cycles already deposit from 473 K in r²SCAN+rVV10 (solid C), and only the favouring of that solid keeps this from counting. How much of it would form wasn't calculated. With no Hubbard U, rev-vdW-DF2 forms CoO from its elements with a static energy of -1.58 eV, 32% less in size than r²SCAN+rVV10's -2.33, so it may miss an oxide. The precursor's carbon has no sink in the model's main runs, so any that stays shuts the face, and limits the growth by assumption. A lack of deposition by the precursor alone, or a window's upper end, is therefore no sign that it's stable. In the other limit, if its carbon can also become graphite with no barrier, which may be too easy, the precursor alone first goes on depositing at 100 °C in rev-vdW-DF2. Only bare C atoms and chains become graphite, so any other fragments can jam the face, and delay that by over 100 K. Near or below the simulated amounts of C*, DFT's layers rebuild the face or react, so their saturation is unsure, and a real face may go on reacting."}, {"member": "CH3CH2I and then H2", "note": "None up to 923 K in r²SCAN+rVV10. With shared crowding, 448 K. The cycles already deposit from 373 K in rev-vdW-DF2 (solid C), 348 K in r²SCAN+rVV10 (solid C), 398 K in optB88-vdW (solid C) and 448 K in RPBE (solid C), and only the favouring of that solid keeps this from counting. How much of it would form wasn't calculated. At 350 °C rev-vdW-DF2 favours solid C after Co(CH2CHCH2)(CO)3, by 1.08 eV an atom; and C after CH3CH2I, by 1.12 eV an atom. The model keeps such atoms on top, for another dose to remove, so a real film may be less pure, or that solid. With no Hubbard U, rev-vdW-DF2 forms CoO from its elements with a static energy of -1.58 eV, 32% less in size than r²SCAN+rVV10's -2.33, so it may miss an oxide. The precursor's carbon has no sink in the model's main runs, so any that stays shuts the face, and limits the growth by assumption. A lack of deposition by the precursor alone, or a window's upper end, is therefore no sign that it's stable. In the other limit, if its carbon can also become graphite with no barrier, which may be too easy, the precursor alone first goes on depositing at 100 °C in rev-vdW-DF2. Only bare C atoms and chains become graphite, so any other fragments can jam the face, and delay that by over 100 K. Near or below the simulated amounts of C*, DFT's layers rebuild the face or react, so their saturation is unsure, and a real face may go on reacting.", "rev-vdW-DF2": 573.0, "optB88-vdW": 523.0, "RPBE": 523.0}, {"member": "CH3CH2OH", "note": "None up to 923 K in rev-vdW-DF2, r²SCAN+rVV10, optB88-vdW and RPBE. The cycles already deposit from 473 K in r²SCAN+rVV10 (solid C) and 923 K in optB88-vdW (solid C), and only the favouring of that solid keeps this from counting. How much of it would form wasn't calculated. With no Hubbard U, rev-vdW-DF2 forms CoO from its elements with a static energy of -1.58 eV, 32% less in size than r²SCAN+rVV10's -2.33, so it may miss an oxide. The precursor's carbon has no sink in the model's main runs, so any that stays shuts the face, and limits the growth by assumption. A lack of deposition by the precursor alone, or a window's upper end, is therefore no sign that it's stable. In the other limit, if its carbon can also become graphite with no barrier, which may be too easy, the precursor alone first goes on depositing at 100 °C in rev-vdW-DF2. Only bare C atoms and chains become graphite, so any other fragments can jam the face, and delay that by over 100 K. Near or below the simulated amounts of C*, DFT's layers rebuild the face or react, so their saturation is unsure, and a real face may go on reacting."}, {"member": "CH3OH", "note": "None up to 923 K in rev-vdW-DF2, r²SCAN+rVV10, optB88-vdW and RPBE. The cycles already deposit from 473 K in r²SCAN+rVV10 (solid C) and 873 K in optB88-vdW (solid C), and only the favouring of that solid keeps this from counting. How much of it would form wasn't calculated. With no Hubbard U, rev-vdW-DF2 forms CoO from its elements with a static energy of -1.58 eV, 32% less in size than r²SCAN+rVV10's -2.33, so it may miss an oxide. The precursor's carbon has no sink in the model's main runs, so any that stays shuts the face, and limits the growth by assumption. A lack of deposition by the precursor alone, or a window's upper end, is therefore no sign that it's stable. In the other limit, if its carbon can also become graphite with no barrier, which may be too easy, the precursor alone first goes on depositing at 100 °C in rev-vdW-DF2. Only bare C atoms and chains become graphite, so any other fragments can jam the face, and delay that by over 100 K. Near or below the simulated amounts of C*, DFT's layers rebuild the face or react, so their saturation is unsure, and a real face may go on reacting."}, {"member": "H2", "note": "None up to 923 K in r²SCAN+rVV10. With shared crowding, 448 K. The cycles already deposit from 373 K in rev-vdW-DF2 (solid C), 348 K in r²SCAN+rVV10 (solid C), 373 K in optB88-vdW (solid C) and 448 K in RPBE (solid C), and only the favouring of that solid keeps this from counting. How much of it would form wasn't calculated. At 350 °C rev-vdW-DF2 favours solid C after Co(CH2CHCH2)(CO)3, by 1.08 eV an atom. The model keeps such atoms on top, for another dose to remove, so a real film may be less pure, or that solid. With no Hubbard U, rev-vdW-DF2 forms CoO from its elements with a static energy of -1.58 eV, 32% less in size than r²SCAN+rVV10's -2.33, so it may miss an oxide. The precursor's carbon has no sink in the model's main runs, so any that stays shuts the face, and limits the growth by assumption. A lack of deposition by the precursor alone, or a window's upper end, is therefore no sign that it's stable. In the other limit, if its carbon can also become graphite with no barrier, which may be too easy, the precursor alone first goes on depositing at 100 °C in rev-vdW-DF2. Only bare C atoms and chains become graphite, so any other fragments can jam the face, and delay that by over 100 K. Near or below the simulated amounts of C*, DFT's layers rebuild the face or react, so their saturation is unsure, and a real face may go on reacting.", "rev-vdW-DF2": 573.0, "optB88-vdW": 523.0, "RPBE": 523.0}, {"member": "H2O", "note": "None up to 923 K in r²SCAN+rVV10. With shared crowding, 923 K. The cycles already deposit from 473 K in rev-vdW-DF2 (solid C), 473 K in r²SCAN+rVV10 (solid C), 473 K in optB88-vdW (solid C) and 598 K in RPBE (solid C), and only the favouring of that solid keeps this from counting. How much of it would form wasn't calculated. At 325 °C rev-vdW-DF2 favours solid C after Co(CH2CHCH2)(CO)3, by 1.07 eV an atom; and Co3O4 after H2O, by 0.27 eV an atom. The model keeps such atoms on top, for another dose to remove, so a real film may be less pure, or that solid. With no Hubbard U, rev-vdW-DF2 forms CoO from its elements with a static energy of -1.58 eV, 32% less in size than r²SCAN+rVV10's -2.33, so it may miss an oxide. The precursor's carbon has no sink in the model's main runs, so any that stays shuts the face, and limits the growth by assumption. A lack of deposition by the precursor alone, or a window's upper end, is therefore no sign that it's stable. In the other limit, if its carbon can also become graphite with no barrier, which may be too easy, the precursor alone first goes on depositing at 100 °C in rev-vdW-DF2. Only bare C atoms and chains become graphite, so any other fragments can jam the face, and delay that by over 100 K. Growth counts as self-limited at 600 to 650 °C in RPBE, though it's unlimited at a lower temperature. Only thresholds tell the two apart, so it may still rise in step with the dose. Near or below the simulated amounts of C*, DFT's layers rebuild the face or react, so their saturation is unsure, and a real face may go on reacting.", "rev-vdW-DF2": 523.0, "optB88-vdW": 548.0, "RPBE": 673.0}, {"member": "H2O2", "note": "None up to 923 K in r²SCAN+rVV10. With shared crowding, 598 K. The cycles already deposit from 473 K in rev-vdW-DF2 (solid C), 448 K in r²SCAN+rVV10 (solid C), 473 K in optB88-vdW (solid C) and 523 K in RPBE (solid C), and only the favouring of that solid keeps this from counting. How much of it would form wasn't calculated. At 325 °C rev-vdW-DF2 favours solid C after Co(CH2CHCH2)(CO)3, by 1.07 eV an atom; and Co3O4 after H2O2, by 0.18 eV an atom. The model keeps such atoms on top, for another dose to remove, so a real film may be less pure, or that solid. With no Hubbard U, rev-vdW-DF2 forms CoO from its elements with a static energy of -1.58 eV, 32% less in size than r²SCAN+rVV10's -2.33, so it may miss an oxide. The precursor's carbon has no sink in the model's main runs, so any that stays shuts the face, and limits the growth by assumption. A lack of deposition by the precursor alone, or a window's upper end, is therefore no sign that it's stable. In the other limit, if its carbon can also become graphite with no barrier, which may be too easy, the precursor alone first goes on depositing at 100 °C in rev-vdW-DF2. Only bare C atoms and chains become graphite, so any other fragments can jam the face, and delay that by over 100 K. At 175 °C in rev-vdW-DF2 the cycles don't settle, but swing, and their mean is given. Such swings need the model's uniform layer, and may not be real. Near or below the simulated amounts of C*, DFT's layers rebuild the face or react, so their saturation is unsure, and a real face may go on reacting.", "rev-vdW-DF2": 523.0, "optB88-vdW": 523.0, "RPBE": 573.0}, {"member": "HCHO", "note": "None up to 923 K in rev-vdW-DF2, r²SCAN+rVV10 and optB88-vdW. The cycles already deposit from 623 K in rev-vdW-DF2 (solid C), 473 K in r²SCAN+rVV10 (solid C), 398 K in optB88-vdW (solid C) and 548 K in RPBE (solid C), and only the favouring of that solid keeps this from counting. How much of it would form wasn't calculated. With no Hubbard U, rev-vdW-DF2 forms CoO from its elements with a static energy of -1.58 eV, 32% less in size than r²SCAN+rVV10's -2.33, so it may miss an oxide. The precursor's carbon has no sink in the model's main runs, so any that stays shuts the face, and limits the growth by assumption. A lack of deposition by the precursor alone, or a window's upper end, is therefore no sign that it's stable. In the other limit, if its carbon can also become graphite with no barrier, which may be too easy, the precursor alone first goes on depositing at 100 °C in rev-vdW-DF2. Only bare C atoms and chains become graphite, so any other fragments can jam the face, and delay that by over 100 K. Near or below the simulated amounts of C*, DFT's layers rebuild the face or react, so their saturation is unsure, and a real face may go on reacting.", "RPBE": 623.0}, {"member": "HCOOH", "note": "None up to 923 K in r²SCAN+rVV10. With shared crowding, 673 K. The cycles already deposit from 573 K in rev-vdW-DF2 (solid C), 473 K in r²SCAN+rVV10 (solid C), 523 K in optB88-vdW (solid C) and 623 K in RPBE (solid C), and only the favouring of that solid keeps this from counting. How much of it would form wasn't calculated. At 375 °C rev-vdW-DF2 favours solid C after Co(CH2CHCH2)(CO)3, by 1.05 eV an atom. The model keeps such atoms on top, for another dose to remove, so a real film may be less pure, or that solid. With no Hubbard U, rev-vdW-DF2 forms CoO from its elements with a static energy of -1.58 eV, 32% less in size than r²SCAN+rVV10's -2.33, so it may miss an oxide. The precursor's carbon has no sink in the model's main runs, so any that stays shuts the face, and limits the growth by assumption. A lack of deposition by the precursor alone, or a window's upper end, is therefore no sign that it's stable. In the other limit, if its carbon can also become graphite with no barrier, which may be too easy, the precursor alone first goes on depositing at 100 °C in rev-vdW-DF2. Only bare C atoms and chains become graphite, so any other fragments can jam the face, and delay that by over 100 K. At 300 to 325 °C in rev-vdW-DF2 the cycles don't settle, but swing, and their mean is given. Such swings need the model's uniform layer, and may not be real. Near or below the simulated amounts of C*, DFT's layers rebuild the face or react, so their saturation is unsure, and a real face may go on reacting.", "rev-vdW-DF2": 598.0, "optB88-vdW": 598.0, "RPBE": 748.0}, {"member": "HI and then H2", "note": "None up to 923 K in r²SCAN+rVV10. With shared crowding, 473 K. The cycles already deposit from 373 K in rev-vdW-DF2 (solid C), 348 K in r²SCAN+rVV10 (solid C), 373 K in optB88-vdW (solid C) and 448 K in RPBE (solid C), and only the favouring of that solid keeps this from counting. How much of it would form wasn't calculated. At 350 °C rev-vdW-DF2 favours solid C after Co(CH2CHCH2)(CO)3, by 1.08 eV an atom; and C after HI, by 0.87 eV an atom. The model keeps such atoms on top, for another dose to remove, so a real film may be less pure, or that solid. With no Hubbard U, rev-vdW-DF2 forms CoO from its elements with a static energy of -1.58 eV, 32% less in size than r²SCAN+rVV10's -2.33, so it may miss an oxide. The precursor's carbon has no sink in the model's main runs, so any that stays shuts the face, and limits the growth by assumption. A lack of deposition by the precursor alone, or a window's upper end, is therefore no sign that it's stable. In the other limit, if its carbon can also become graphite with no barrier, which may be too easy, the precursor alone first goes on depositing at 100 °C in rev-vdW-DF2. Only bare C atoms and chains become graphite, so any other fragments can jam the face, and delay that by over 100 K. Up to 400 °C the film is etched as CoI2 in only some functionals (300 to 400 °C in RPBE), so that may be their error. Near or below the simulated amounts of C*, DFT's layers rebuild the face or react, so their saturation is unsure, and a real face may go on reacting.", "rev-vdW-DF2": 573.0, "optB88-vdW": 523.0, "RPBE": 523.0}, {"member": "N2O", "note": "None up to 923 K in r²SCAN+rVV10. With shared crowding, 923 K. The cycles already deposit from 473 K in rev-vdW-DF2 (solid C), 398 K in r²SCAN+rVV10 (solid C), 473 K in optB88-vdW (solid C) and 623 K in RPBE (solid C), and only the favouring of that solid keeps this from counting. How much of it would form wasn't calculated. At 350 °C rev-vdW-DF2 favours solid C after Co(CH2CHCH2)(CO)3, by 1.06 eV an atom; and Co3O4 after N2O, by 0.19 eV an atom. The model keeps such atoms on top, for another dose to remove, so a real film may be less pure, or that solid. With no Hubbard U, rev-vdW-DF2 forms CoO from its elements with a static energy of -1.58 eV, 32% less in size than r²SCAN+rVV10's -2.33, so it may miss an oxide. The precursor's carbon has no sink in the model's main runs, so any that stays shuts the face, and limits the growth by assumption. A lack of deposition by the precursor alone, or a window's upper end, is therefore no sign that it's stable. In the other limit, if its carbon can also become graphite with no barrier, which may be too easy, the precursor alone first goes on depositing at 100 °C in rev-vdW-DF2. Only bare C atoms and chains become graphite, so any other fragments can jam the face, and delay that by over 100 K. At 175 °C in rev-vdW-DF2 the cycles don't settle, but swing, and their mean is given. Such swings need the model's uniform layer, and may not be real. Near or below the simulated amounts of C*, DFT's layers rebuild the face or react, so their saturation is unsure, and a real face may go on reacting.", "rev-vdW-DF2": 548.0, "optB88-vdW": 548.0, "RPBE": 698.0}, {"member": "NH3", "note": "None up to 923 K in r²SCAN+rVV10 and RPBE. With shared crowding, none. The cycles already deposit from 573 K in rev-vdW-DF2 (solid C), 473 K in r²SCAN+rVV10 (solid C), 548 K in optB88-vdW (solid C) and 848 K in RPBE (solid C), and only the favouring of that solid keeps this from counting. How much of it would form wasn't calculated. At 375 °C rev-vdW-DF2 favours solid C after Co(CH2CHCH2)(CO)3, by 1.08 eV an atom. The model keeps such atoms on top, for another dose to remove, so a real film may be less pure, or that solid. With no Hubbard U, rev-vdW-DF2 forms CoO from its elements with a static energy of -1.58 eV, 32% less in size than r²SCAN+rVV10's -2.33, so it may miss an oxide. The precursor's carbon has no sink in the model's main runs, so any that stays shuts the face, and limits the growth by assumption. A lack of deposition by the precursor alone, or a window's upper end, is therefore no sign that it's stable. In the other limit, if its carbon can also become graphite with no barrier, which may be too easy, the precursor alone first goes on depositing at 100 °C in rev-vdW-DF2. Only bare C atoms and chains become graphite, so any other fragments can jam the face, and delay that by over 100 K. Growth counts as self-limited at 650 °C in RPBE, though it's unlimited at a lower temperature. Only thresholds tell the two apart, so it may still rise in step with the dose. Near or below the simulated amounts of C*, DFT's layers rebuild the face or react, so their saturation is unsure, and a real face may go on reacting.", "rev-vdW-DF2": 648.0, "optB88-vdW": 648.0}, {"member": "NH3 and then H2", "note": "None up to 923 K in r²SCAN+rVV10. With shared crowding, 448 K. The cycles already deposit from 373 K in rev-vdW-DF2 (solid C), 348 K in r²SCAN+rVV10 (solid C), 373 K in optB88-vdW (solid C) and 448 K in RPBE (solid C), and only the favouring of that solid keeps this from counting. How much of it would form wasn't calculated. At 350 °C rev-vdW-DF2 favours solid C after Co(CH2CHCH2)(CO)3, by 1.08 eV an atom; and C after NH3, by 0.50 eV an atom. The model keeps such atoms on top, for another dose to remove, so a real film may be less pure, or that solid. With no Hubbard U, rev-vdW-DF2 forms CoO from its elements with a static energy of -1.58 eV, 32% less in size than r²SCAN+rVV10's -2.33, so it may miss an oxide. The precursor's carbon has no sink in the model's main runs, so any that stays shuts the face, and limits the growth by assumption. A lack of deposition by the precursor alone, or a window's upper end, is therefore no sign that it's stable. In the other limit, if its carbon can also become graphite with no barrier, which may be too easy, the precursor alone first goes on depositing at 100 °C in rev-vdW-DF2. Only bare C atoms and chains become graphite, so any other fragments can jam the face, and delay that by over 100 K. Near or below the simulated amounts of C*, DFT's layers rebuild the face or react, so their saturation is unsure, and a real face may go on reacting.", "rev-vdW-DF2": 573.0, "optB88-vdW": 523.0, "RPBE": 523.0}, {"member": "O2", "note": "With shared crowding, none. The cycles already deposit from 373 K in r²SCAN+rVV10 (solid C) and 373 K in optB88-vdW (solid Co3O4), and only the favouring of that solid keeps this from counting. How much of it would form wasn't calculated. At 250 °C rev-vdW-DF2 favours solid C after Co(CH2CHCH2)(CO)3, by 1.08 eV an atom; and Co3O4 after O2, by 0.77 eV an atom. The model keeps such atoms on top, for another dose to remove, so a real film may be less pure, or that solid. With O2 or O3 alone, all 12 checked published processes of Co, Cu, Ni and W gave oxides, which can't grow in these cycles, so the growth of metallic Co is probably false. With no Hubbard U, rev-vdW-DF2 forms CoO from its elements with a static energy of -1.58 eV, 32% less in size than r²SCAN+rVV10's -2.33, so it may miss an oxide. The precursor's carbon has no sink in the model's main runs, so any that stays shuts the face, and limits the growth by assumption. A lack of deposition by the precursor alone, or a window's upper end, is therefore no sign that it's stable. In the other limit, if its carbon can also become graphite with no barrier, which may be too easy, the precursor alone first goes on depositing at 100 °C in rev-vdW-DF2. Only bare C atoms and chains become graphite, so any other fragments can jam the face, and delay that by over 100 K. CoO leaves as fast as its vapour pressure in the model allows at 650 °C in RPBE. That rate is an upper bound, and the pressure can be several powers of ten off, so any etching, onset or end of growth there is unsure. Near or below the simulated amounts of C*, DFT's layers rebuild the face or react, so their saturation is unsure, and a real face may go on reacting.", "rev-vdW-DF2": 373.0, "r²SCAN+rVV10": 398.0, "optB88-vdW": 398.0, "RPBE": 448.0}, {"member": "O2 and then CH3OH", "note": "Perhaps lower in rev-vdW-DF2. With shared crowding, 898 K. The cycles already deposit from 348 K in r²SCAN+rVV10 (solid C), and only the favouring of that solid keeps this from counting. How much of it would form wasn't calculated. At 225 °C rev-vdW-DF2 favours solid C after Co(CH2CHCH2)(CO)3, by 1.08 eV an atom; and Co3O4 after O2, by 0.78 eV an atom; and C after CH3OH, by 0.34 eV an atom. The model keeps such atoms on top, for another dose to remove, so a real film may be less pure, or that solid. With no Hubbard U, rev-vdW-DF2 forms CoO from its elements with a static energy of -1.58 eV, 32% less in size than r²SCAN+rVV10's -2.33, so it may miss an oxide. The precursor's carbon has no sink in the model's main runs, so any that stays shuts the face, and limits the growth by assumption. A lack of deposition by the precursor alone, or a window's upper end, is therefore no sign that it's stable. In the other limit, if its carbon can also become graphite with no barrier, which may be too easy, the precursor alone first goes on depositing at 100 °C in rev-vdW-DF2. Only bare C atoms and chains become graphite, so any other fragments can jam the face, and delay that by over 100 K. CoO leaves as fast as its vapour pressure in the model allows at 650 °C in RPBE. That rate is an upper bound, and the pressure can be several powers of ten off, so any etching, onset or end of growth there is unsure. Near or below the simulated amounts of C*, DFT's layers rebuild the face or react, so their saturation is unsure, and a real face may go on reacting.", "rev-vdW-DF2": 323.0, "r²SCAN+rVV10": 373.0, "optB88-vdW": 348.0, "RPBE": 448.0}, {"member": "O2 and then H2", "note": "With shared crowding, 548 K. The cycles already deposit from 348 K in r²SCAN+rVV10 (solid C), and only the favouring of that solid keeps this from counting. How much of it would form wasn't calculated. At 250 °C rev-vdW-DF2 favours solid C after Co(CH2CHCH2)(CO)3, by 1.08 eV an atom; and Co3O4 after O2, by 0.77 eV an atom. The model keeps such atoms on top, for another dose to remove, so a real film may be less pure, or that solid. With no Hubbard U, rev-vdW-DF2 forms CoO from its elements with a static energy of -1.58 eV, 32% less in size than r²SCAN+rVV10's -2.33, so it may miss an oxide. The precursor's carbon has no sink in the model's main runs, so any that stays shuts the face, and limits the growth by assumption. A lack of deposition by the precursor alone, or a window's upper end, is therefore no sign that it's stable. In the other limit, if its carbon can also become graphite with no barrier, which may be too easy, the precursor alone first goes on depositing at 100 °C in rev-vdW-DF2. Only bare C atoms and chains become graphite, so any other fragments can jam the face, and delay that by over 100 K. CoO leaves as fast as its vapour pressure in the model allows at 650 °C in RPBE. That rate is an upper bound, and the pressure can be several powers of ten off, so any etching, onset or end of growth there is unsure. Near or below the simulated amounts of C*, DFT's layers rebuild the face or react, so their saturation is unsure, and a real face may go on reacting.", "rev-vdW-DF2": 348.0, "r²SCAN+rVV10": 373.0, "optB88-vdW": 373.0, "RPBE": 398.0}, {"member": "O2 and then NH3", "note": "With shared crowding, 823 K. The cycles already deposit from 373 K in optB88-vdW (solid Co3O4), and only the favouring of that solid keeps this from counting. How much of it would form wasn't calculated. At 250 °C rev-vdW-DF2 favours solid C after Co(CH2CHCH2)(CO)3, by 1.08 eV an atom; and Co3O4 after O2, by 0.77 eV an atom; and Co3O4 after NH3, by 0.62 eV an atom. The model keeps such atoms on top, for another dose to remove, so a real film may be less pure, or that solid. With no Hubbard U, rev-vdW-DF2 forms CoO from its elements with a static energy of -1.58 eV, 32% less in size than r²SCAN+rVV10's -2.33, so it may miss an oxide. The precursor's carbon has no sink in the model's main runs, so any that stays shuts the face, and limits the growth by assumption. A lack of deposition by the precursor alone, or a window's upper end, is therefore no sign that it's stable. In the other limit, if its carbon can also become graphite with no barrier, which may be too easy, the precursor alone first goes on depositing at 100 °C in rev-vdW-DF2. Only bare C atoms and chains become graphite, so any other fragments can jam the face, and delay that by over 100 K. CoO leaves as fast as its vapour pressure in the model allows at 650 °C in RPBE. That rate is an upper bound, and the pressure can be several powers of ten off, so any etching, onset or end of growth there is unsure. Near or below the simulated amounts of C*, DFT's layers rebuild the face or react, so their saturation is unsure, and a real face may go on reacting.", "rev-vdW-DF2": 373.0, "r²SCAN+rVV10": 373.0, "optB88-vdW": 398.0, "RPBE": 448.0}, {"member": "O3", "note": "With shared crowding, none. The cycles already deposit from 373 K in r²SCAN+rVV10 (solid C) and 373 K in optB88-vdW (solid Co3O4), and only the favouring of that solid keeps this from counting. How much of it would form wasn't calculated. At 250 °C rev-vdW-DF2 favours solid C after Co(CH2CHCH2)(CO)3, by 1.08 eV an atom; and Co3O4 after O3, by 0.87 eV an atom. The model keeps such atoms on top, for another dose to remove, so a real film may be less pure, or that solid. With O2 or O3 alone, all 12 checked published processes of Co, Cu, Ni and W gave oxides, which can't grow in these cycles, so the growth of metallic Co is probably false. With no Hubbard U, rev-vdW-DF2 forms CoO from its elements with a static energy of -1.58 eV, 32% less in size than r²SCAN+rVV10's -2.33, so it may miss an oxide. The precursor's carbon has no sink in the model's main runs, so any that stays shuts the face, and limits the growth by assumption. A lack of deposition by the precursor alone, or a window's upper end, is therefore no sign that it's stable. In the other limit, if its carbon can also become graphite with no barrier, which may be too easy, the precursor alone first goes on depositing at 100 °C in rev-vdW-DF2. Only bare C atoms and chains become graphite, so any other fragments can jam the face, and delay that by over 100 K. CoO leaves as fast as its vapour pressure in the model allows at 650 °C in RPBE. That rate is an upper bound, and the pressure can be several powers of ten off, so any etching, onset or end of growth there is unsure. Near or below the simulated amounts of C*, DFT's layers rebuild the face or react, so their saturation is unsure, and a real face may go on reacting.", "rev-vdW-DF2": 373.0, "r²SCAN+rVV10": 398.0, "optB88-vdW": 398.0, "RPBE": 448.0}, {"member": "O3 and then H2", "note": "With shared crowding, 548 K. The cycles already deposit from 348 K in r²SCAN+rVV10 (solid C), and only the favouring of that solid keeps this from counting. How much of it would form wasn't calculated. At 250 °C rev-vdW-DF2 favours solid C after Co(CH2CHCH2)(CO)3, by 1.08 eV an atom; and Co3O4 after O3, by 0.87 eV an atom. The model keeps such atoms on top, for another dose to remove, so a real film may be less pure, or that solid. With no Hubbard U, rev-vdW-DF2 forms CoO from its elements with a static energy of -1.58 eV, 32% less in size than r²SCAN+rVV10's -2.33, so it may miss an oxide. The precursor's carbon has no sink in the model's main runs, so any that stays shuts the face, and limits the growth by assumption. A lack of deposition by the precursor alone, or a window's upper end, is therefore no sign that it's stable. In the other limit, if its carbon can also become graphite with no barrier, which may be too easy, the precursor alone first goes on depositing at 100 °C in rev-vdW-DF2. Only bare C atoms and chains become graphite, so any other fragments can jam the face, and delay that by over 100 K. CoO leaves as fast as its vapour pressure in the model allows at 650 °C in RPBE. That rate is an upper bound, and the pressure can be several powers of ten off, so any etching, onset or end of growth there is unsure. Near or below the simulated amounts of C*, DFT's layers rebuild the face or react, so their saturation is unsure, and a real face may go on reacting.", "rev-vdW-DF2": 348.0, "r²SCAN+rVV10": 373.0, "optB88-vdW": 373.0, "RPBE": 398.0}, {"member": "chd", "note": "None up to 923 K in rev-vdW-DF2, r²SCAN+rVV10, optB88-vdW and RPBE. The cycles already deposit from 398 K in rev-vdW-DF2 (solid C), 423 K in r²SCAN+rVV10 (solid C), 423 K in optB88-vdW (solid C) and 873 K in RPBE (solid C), and only the favouring of that solid keeps this from counting. How much of it would form wasn't calculated. With no Hubbard U, rev-vdW-DF2 forms CoO from its elements with a static energy of -1.58 eV, 32% less in size than r²SCAN+rVV10's -2.33, so it may miss an oxide. The precursor's carbon has no sink in the model's main runs, so any that stays shuts the face, and limits the growth by assumption. A lack of deposition by the precursor alone, or a window's upper end, is therefore no sign that it's stable. In the other limit, if its carbon can also become graphite with no barrier, which may be too easy, the precursor alone first goes on depositing at 100 °C in rev-vdW-DF2. Only bare C atoms and chains become graphite, so any other fragments can jam the face, and delay that by over 100 K. Near or below the simulated amounts of C*, DFT's layers rebuild the face or react, so their saturation is unsure, and a real face may go on reacting."}], "agreement": {"margin": 25.0, "all methods but RPBE": {"on_each_member's_sign": {"agree": 15, "disagree": 0}, "on_each_pair's_order": {"agree": 65, "disagree": 0, "too_close_to_tell": 40}}, "all methods": {"on_each_member's_sign": {"agree": 15, "disagree": 0}, "on_each_pair's_order": {"agree": 65, "disagree": 8, "too_close_to_tell": 32}}, "optB88-vdW against rev-vdW-DF2": {"on_each_member's_sign": {"agree": 15, "disagree": 0}, "on_each_pair's_order": {"agree": 68, "disagree": 0, "too_close_to_tell": 37}, "mean_difference": -1.67, "mean_absolute_difference_as_percent_of_the_mean_size": 5.2, "mean_absolute_difference_in_changes_between_members_as_percent_of_their_mean_size": 26.8}, "r²SCAN+rVV10 against rev-vdW-DF2": {"on_each_member's_sign": {"agree": 6, "disagree": 0}, "on_each_pair's_order": {"agree": 0, "disagree": 0, "too_close_to_tell": 15}, "mean_difference": 25.0, "mean_absolute_difference_as_percent_of_the_mean_size": 7.0, "mean_absolute_difference_in_changes_between_members_as_percent_of_their_mean_size": null}, "RPBE against rev-vdW-DF2": {"on_each_member's_sign": {"agree": 14, "disagree": 0}, "on_each_pair's_order": {"agree": 51, "disagree": 8, "too_close_to_tell": 32}, "mean_difference": 53.6, "mean_absolute_difference_as_percent_of_the_mean_size": 17.4, "mean_absolute_difference_in_changes_between_members_as_percent_of_their_mean_size": 73.2}}}, {"quantity": "the width of the film's window of self-limited growth up to 400 °C, in K (25 for each temperature in it)", "methods_and_checks": ["Our own mean-field simulations of thermal ALD on one face of the film, every 25 °C from 50 to 650 °C, with rate constants from plane-wave DFT: rev-vdW-DF2's structures and vibrations, and each functional's single points. Doses are 10 Pa of the precursor for 2 s and 100 Pa of each co-reactant for 10 s. optB88-vdW is close kin to rev-vdW-DF2, and RPBE has no dispersion, which can give a molecule a false barrier to landing. The model has only the film's own surface and buries free carbon only where a quantity says so, so it can miss the decomposition that ends a real window. It assumes that by-products never return, so that an uphill cycle can run, that a dose of Si or B limits itself, and that just one layer of a compound film can react in a cycle, and mixes freely. It also assumes that H and a co-reactant's own species don't crowd the precursor's, though in DFT's layers they do. Many windows rest on that, so a note gives rev-vdW-DF2's value with shared crowding where it differs. Each cycle has its own list of steps, whose choice can change a carbon-bearing precursor's growth hundreds of times, and decide whether there is any. A full layer can jam, since a step's products need their whole size in it, which can give a false lack of growth. Growth can be very sensitive to those sizes: making one residue 7% smaller cut one cycle's a hundredfold, and giving fragments that differ only in H their own sizes, in place of one, moved some onsets by over 200 K, in several functionals alike. Growth counts as the film's where it's near its composition, the precursor doesn't go on depositing with its residues, and no one foreign solid stays favoured, with over one atom a nm² of its foreign elements on the face, through all the doses (in unlimited growth, the precursor's) of the last cycle, or of most of the last ones where they swing. One usually is after some dose, so a real film may be impure. Growth doesn't count as self-limited where a longer dose of the precursor, or of a co-reactant with Al or Zn, was found to raise the deposit steeply, to several layers. All four functionals put every checked deposition from a halide, a carbonyl or RuO4 too far uphill, by about half of its enthalpy's mean size, so a lack of growth, or etching, may be false even where they agree. This model missed our pass mark against published processes (70% of each outcome right, and temperatures within 50 K, better than guessing their median and 75% in order). So did an earlier version, whose cases guided its changes. It ran at its own doses, on flat faces, and is fitted to no case, but wasn't built blind to any. Growth counted, self-limited or not, at any temperature that the paper tried, unless one foreign solid stayed favoured. The figures are rev-vdW-DF2's. Its new cases are too few for a pass. Of 6 processes that grew the metal, it grew it in 3, but all of those are just old cases with one more dose. In 6 that grew an oxide or a nitride, it grew no metal, but nothing else either. For 7 precursors, its temperatures of decomposition were a mean 219 K from the published ones (42% of the absolute temperature; +162 K with its sign), or 120 K (23%; +40 K) if their carbon can become graphite, against 85 K for guessing their median. Many of the published ones are only upper bounds, and one is disputed. On the old cases, which are no test of the changes, it grew the metal in 19 of the 24 that did (RPBE in 4, and rev-vdW-DF2 in 2 if every adsorbate crowds every other), and wrongly in 3 of the 11 that didn't. It was off by 78 K (16%; +58 K) in 18 lowest reported temperatures of growth, against 47 K for guessing, and by 267 K (50%; +255 K) in 8 of decomposition, or 126 K (24%; +37 K) with graphite, against 86 K. Temperatures outside 50 to 650 °C count as those ends, and without graphite 9 of the 15 precursors didn't decompose below 650 °C. Most of the processes that grew the metal burn the ligands of Ru, Rh or Ir, and none confirms the model's growth from a chloride, or of a silicide or an aluminide. The model also missed our pass mark on published processes for Co, Cu, Ni, Pt, W and four nitrides, with no silicide or aluminide among them. They were listed beforehand, but the model was then changed after runs on closely related cycles, and a few weren't calculated. In rev-vdW-DF2 it grew the metal in 13 of 15 that did (7 if every adsorbate crowds every other, and 4 in RPBE), though two of those were only a Cu precursor's own decomposition. The count stayed at 13 until more of nitrogen's steps were added, which made it 14, but that came after these results had been seen, so the gain is no test. It grew the metal in just 2 of 12 more that had been set aside as poorer tests. It grew a conducting nitride in 2 of 10 that did, and only from 450 °C. Of 28 that gave an oxide, another nitride or nothing, it wrongly grew the conductor in 11 (4 with that crowding), and nothing in 14. With O₂ or O₃ as the only co-reactant, all 12 processes of Co, Cu, Ni and W really gave oxides, but it gave the metal in 7. It was off by a mean 122 K (23% of the absolute temperature; +89 K with its sign) in 11 lowest reported temperatures of growth, most of all on the nitrides, against 79 K for guessing their median. In 11 temperatures of decomposition, many only bounds and none on Cu or Ni, it was off by 264 K (51%; +264 K), or 135 K (26%; +84 K) with graphite, against 66 K. Those figures count as 650 °C the 2 that didn't grow below that, and the 7 that didn't decompose (1 with graphite)."], "members": [{"member": "(CH3)2NNH2", "note": "With no Hubbard U, rev-vdW-DF2 forms CoO from its elements with a static energy of -1.58 eV, 32% less in size than r²SCAN+rVV10's -2.33, so it may miss an oxide. The precursor's carbon has no sink in the model's main runs, so any that stays shuts the face, and limits the growth by assumption. A lack of deposition by the precursor alone, or a window's upper end, is therefore no sign that it's stable. In the other limit, if its carbon can also become graphite with no barrier, which may be too easy, the precursor alone first goes on depositing at 100 °C in rev-vdW-DF2. Only bare C atoms and chains become graphite, so any other fragments can jam the face, and delay that by over 100 K. Near or below the simulated amounts of C*, DFT's layers rebuild the face or react, so their saturation is unsure, and a real face may go on reacting.", "rev-vdW-DF2": 0.0, "r²SCAN+rVV10": 0.0, "optB88-vdW": 0.0, "RPBE": 0.0}, {"member": "(CH3)3CNH2", "note": "With no Hubbard U, rev-vdW-DF2 forms CoO from its elements with a static energy of -1.58 eV, 32% less in size than r²SCAN+rVV10's -2.33, so it may miss an oxide. The precursor's carbon has no sink in the model's main runs, so any that stays shuts the face, and limits the growth by assumption. A lack of deposition by the precursor alone, or a window's upper end, is therefore no sign that it's stable. In the other limit, if its carbon can also become graphite with no barrier, which may be too easy, the precursor alone first goes on depositing at 100 °C in rev-vdW-DF2. Only bare C atoms and chains become graphite, so any other fragments can jam the face, and delay that by over 100 K. Near or below the simulated amounts of C*, DFT's layers rebuild the face or react, so their saturation is unsure, and a real face may go on reacting.", "rev-vdW-DF2": 0.0, "r²SCAN+rVV10": 0.0, "optB88-vdW": 0.0, "RPBE": 0.0}, {"member": "CH3CH(CH3)OH", "note": "With no Hubbard U, rev-vdW-DF2 forms CoO from its elements with a static energy of -1.58 eV, 32% less in size than r²SCAN+rVV10's -2.33, so it may miss an oxide. The precursor's carbon has no sink in the model's main runs, so any that stays shuts the face, and limits the growth by assumption. A lack of deposition by the precursor alone, or a window's upper end, is therefore no sign that it's stable. In the other limit, if its carbon can also become graphite with no barrier, which may be too easy, the precursor alone first goes on depositing at 100 °C in rev-vdW-DF2. Only bare C atoms and chains become graphite, so any other fragments can jam the face, and delay that by over 100 K. Near or below the simulated amounts of C*, DFT's layers rebuild the face or react, so their saturation is unsure, and a real face may go on reacting.", "rev-vdW-DF2": 0.0, "r²SCAN+rVV10": 0.0, "optB88-vdW": 0.0, "RPBE": 0.0}, {"member": "CH3CH2I and then H2", "note": "With shared crowding, 250 K. The precursor's own deposition leaves 0 K of rev-vdW-DF2's window if its carbon can also become graphite with no barrier. At 350 °C rev-vdW-DF2 favours solid C after Co(CH2CHCH2)(CO)3, by 1.08 eV an atom; and C after CH3CH2I, by 1.12 eV an atom. The model keeps such atoms on top, for another dose to remove, so a real film may be less pure, or that solid. With no Hubbard U, rev-vdW-DF2 forms CoO from its elements with a static energy of -1.58 eV, 32% less in size than r²SCAN+rVV10's -2.33, so it may miss an oxide. The precursor's carbon has no sink in the model's main runs, so any that stays shuts the face, and limits the growth by assumption. A lack of deposition by the precursor alone, or a window's upper end, is therefore no sign that it's stable. In the other limit, if its carbon can also become graphite with no barrier, which may be too easy, the precursor alone first goes on depositing at 100 °C in rev-vdW-DF2. Only bare C atoms and chains become graphite, so any other fragments can jam the face, and delay that by over 100 K. Near or below the simulated amounts of C*, DFT's layers rebuild the face or react, so their saturation is unsure, and a real face may go on reacting.", "r²SCAN+rVV10": 0.0, "optB88-vdW": 175.0, "RPBE": 175.0}, {"member": "CH3CH2OH", "note": "With no Hubbard U, rev-vdW-DF2 forms CoO from its elements with a static energy of -1.58 eV, 32% less in size than r²SCAN+rVV10's -2.33, so it may miss an oxide. The precursor's carbon has no sink in the model's main runs, so any that stays shuts the face, and limits the growth by assumption. A lack of deposition by the precursor alone, or a window's upper end, is therefore no sign that it's stable. In the other limit, if its carbon can also become graphite with no barrier, which may be too easy, the precursor alone first goes on depositing at 100 °C in rev-vdW-DF2. Only bare C atoms and chains become graphite, so any other fragments can jam the face, and delay that by over 100 K. Near or below the simulated amounts of C*, DFT's layers rebuild the face or react, so their saturation is unsure, and a real face may go on reacting.", "rev-vdW-DF2": 0.0, "r²SCAN+rVV10": 0.0, "optB88-vdW": 0.0, "RPBE": 0.0}, {"member": "CH3OH", "note": "With no Hubbard U, rev-vdW-DF2 forms CoO from its elements with a static energy of -1.58 eV, 32% less in size than r²SCAN+rVV10's -2.33, so it may miss an oxide. The precursor's carbon has no sink in the model's main runs, so any that stays shuts the face, and limits the growth by assumption. A lack of deposition by the precursor alone, or a window's upper end, is therefore no sign that it's stable. In the other limit, if its carbon can also become graphite with no barrier, which may be too easy, the precursor alone first goes on depositing at 100 °C in rev-vdW-DF2. Only bare C atoms and chains become graphite, so any other fragments can jam the face, and delay that by over 100 K. Near or below the simulated amounts of C*, DFT's layers rebuild the face or react, so their saturation is unsure, and a real face may go on reacting.", "rev-vdW-DF2": 0.0, "r²SCAN+rVV10": 0.0, "optB88-vdW": 0.0, "RPBE": 0.0}, {"member": "H2", "note": "With shared crowding, 250 K. The precursor's own deposition leaves 0 K of rev-vdW-DF2's window if its carbon can also become graphite with no barrier. At 350 °C rev-vdW-DF2 favours solid C after Co(CH2CHCH2)(CO)3, by 1.08 eV an atom. The model keeps such atoms on top, for another dose to remove, so a real film may be less pure, or that solid. With no Hubbard U, rev-vdW-DF2 forms CoO from its elements with a static energy of -1.58 eV, 32% less in size than r²SCAN+rVV10's -2.33, so it may miss an oxide. The precursor's carbon has no sink in the model's main runs, so any that stays shuts the face, and limits the growth by assumption. A lack of deposition by the precursor alone, or a window's upper end, is therefore no sign that it's stable. In the other limit, if its carbon can also become graphite with no barrier, which may be too easy, the precursor alone first goes on depositing at 100 °C in rev-vdW-DF2. Only bare C atoms and chains become graphite, so any other fragments can jam the face, and delay that by over 100 K. Near or below the simulated amounts of C*, DFT's layers rebuild the face or react, so their saturation is unsure, and a real face may go on reacting.", "r²SCAN+rVV10": 0.0, "optB88-vdW": 175.0, "RPBE": 175.0}, {"member": "H2O", "note": "With shared crowding, 0 K. The precursor's own deposition leaves 0 K of rev-vdW-DF2's window if its carbon can also become graphite with no barrier. At 325 °C rev-vdW-DF2 favours solid C after Co(CH2CHCH2)(CO)3, by 1.07 eV an atom; and Co3O4 after H2O, by 0.27 eV an atom. The model keeps such atoms on top, for another dose to remove, so a real film may be less pure, or that solid. With no Hubbard U, rev-vdW-DF2 forms CoO from its elements with a static energy of -1.58 eV, 32% less in size than r²SCAN+rVV10's -2.33, so it may miss an oxide. The precursor's carbon has no sink in the model's main runs, so any that stays shuts the face, and limits the growth by assumption. A lack of deposition by the precursor alone, or a window's upper end, is therefore no sign that it's stable. In the other limit, if its carbon can also become graphite with no barrier, which may be too easy, the precursor alone first goes on depositing at 100 °C in rev-vdW-DF2. Only bare C atoms and chains become graphite, so any other fragments can jam the face, and delay that by over 100 K. Growth counts as self-limited at 600 to 650 °C in RPBE, though it's unlimited at a lower temperature. Only thresholds tell the two apart, so it may still rise in step with the dose. Near or below the simulated amounts of C*, DFT's layers rebuild the face or react, so their saturation is unsure, and a real face may go on reacting.", "rev-vdW-DF2": 175.0, "r²SCAN+rVV10": 0.0, "RPBE": 25.0}, {"member": "H2O2", "note": "With shared crowding, 25 K. The precursor's own deposition leaves 0 K of rev-vdW-DF2's window if its carbon can also become graphite with no barrier. At 325 °C rev-vdW-DF2 favours solid C after Co(CH2CHCH2)(CO)3, by 1.07 eV an atom; and Co3O4 after H2O2, by 0.18 eV an atom. The model keeps such atoms on top, for another dose to remove, so a real film may be less pure, or that solid. With no Hubbard U, rev-vdW-DF2 forms CoO from its elements with a static energy of -1.58 eV, 32% less in size than r²SCAN+rVV10's -2.33, so it may miss an oxide. The precursor's carbon has no sink in the model's main runs, so any that stays shuts the face, and limits the growth by assumption. A lack of deposition by the precursor alone, or a window's upper end, is therefore no sign that it's stable. In the other limit, if its carbon can also become graphite with no barrier, which may be too easy, the precursor alone first goes on depositing at 100 °C in rev-vdW-DF2. Only bare C atoms and chains become graphite, so any other fragments can jam the face, and delay that by over 100 K. At 175 °C in rev-vdW-DF2 the cycles don't settle, but swing, and their mean is given. Such swings need the model's uniform layer, and may not be real. Near or below the simulated amounts of C*, DFT's layers rebuild the face or react, so their saturation is unsure, and a real face may go on reacting.", "rev-vdW-DF2": 175.0, "r²SCAN+rVV10": 0.0, "optB88-vdW": 175.0}, {"member": "HCHO", "note": "With no Hubbard U, rev-vdW-DF2 forms CoO from its elements with a static energy of -1.58 eV, 32% less in size than r²SCAN+rVV10's -2.33, so it may miss an oxide. The precursor's carbon has no sink in the model's main runs, so any that stays shuts the face, and limits the growth by assumption. A lack of deposition by the precursor alone, or a window's upper end, is therefore no sign that it's stable. In the other limit, if its carbon can also become graphite with no barrier, which may be too easy, the precursor alone first goes on depositing at 100 °C in rev-vdW-DF2. Only bare C atoms and chains become graphite, so any other fragments can jam the face, and delay that by over 100 K. Near or below the simulated amounts of C*, DFT's layers rebuild the face or react, so their saturation is unsure, and a real face may go on reacting.", "rev-vdW-DF2": 0.0, "r²SCAN+rVV10": 0.0, "optB88-vdW": 0.0, "RPBE": 75.0}, {"member": "HCOOH", "note": "With shared crowding, 25 K. The precursor's own deposition leaves 0 K of rev-vdW-DF2's window if its carbon can also become graphite with no barrier. At 375 °C rev-vdW-DF2 favours solid C after Co(CH2CHCH2)(CO)3, by 1.05 eV an atom. The model keeps such atoms on top, for another dose to remove, so a real film may be less pure, or that solid. With no Hubbard U, rev-vdW-DF2 forms CoO from its elements with a static energy of -1.58 eV, 32% less in size than r²SCAN+rVV10's -2.33, so it may miss an oxide. The precursor's carbon has no sink in the model's main runs, so any that stays shuts the face, and limits the growth by assumption. A lack of deposition by the precursor alone, or a window's upper end, is therefore no sign that it's stable. In the other limit, if its carbon can also become graphite with no barrier, which may be too easy, the precursor alone first goes on depositing at 100 °C in rev-vdW-DF2. Only bare C atoms and chains become graphite, so any other fragments can jam the face, and delay that by over 100 K. At 300 to 325 °C in rev-vdW-DF2 the cycles don't settle, but swing, and their mean is given. Such swings need the model's uniform layer, and may not be real. Near or below the simulated amounts of C*, DFT's layers rebuild the face or react, so their saturation is unsure, and a real face may go on reacting.", "rev-vdW-DF2": 100.0, "r²SCAN+rVV10": 0.0, "optB88-vdW": 100.0, "RPBE": 0.0}, {"member": "HI and then H2", "note": "With shared crowding, 225 K. The precursor's own deposition leaves 0 K of rev-vdW-DF2's window if its carbon can also become graphite with no barrier. At 350 °C rev-vdW-DF2 favours solid C after Co(CH2CHCH2)(CO)3, by 1.08 eV an atom; and C after HI, by 0.87 eV an atom. The model keeps such atoms on top, for another dose to remove, so a real film may be less pure, or that solid. With no Hubbard U, rev-vdW-DF2 forms CoO from its elements with a static energy of -1.58 eV, 32% less in size than r²SCAN+rVV10's -2.33, so it may miss an oxide. The precursor's carbon has no sink in the model's main runs, so any that stays shuts the face, and limits the growth by assumption. A lack of deposition by the precursor alone, or a window's upper end, is therefore no sign that it's stable. In the other limit, if its carbon can also become graphite with no barrier, which may be too easy, the precursor alone first goes on depositing at 100 °C in rev-vdW-DF2. Only bare C atoms and chains become graphite, so any other fragments can jam the face, and delay that by over 100 K. Up to 400 °C the film is etched as CoI2 in only some functionals (300 to 400 °C in RPBE), so that may be their error. Near or below the simulated amounts of C*, DFT's layers rebuild the face or react, so their saturation is unsure, and a real face may go on reacting.", "r²SCAN+rVV10": 0.0, "optB88-vdW": 175.0, "RPBE": 50.0}, {"member": "N2O", "note": "With shared crowding, 0 K. The precursor's own deposition leaves 0 K of rev-vdW-DF2's window if its carbon can also become graphite with no barrier. At 350 °C rev-vdW-DF2 favours solid C after Co(CH2CHCH2)(CO)3, by 1.06 eV an atom; and Co3O4 after N2O, by 0.19 eV an atom. The model keeps such atoms on top, for another dose to remove, so a real film may be less pure, or that solid. With no Hubbard U, rev-vdW-DF2 forms CoO from its elements with a static energy of -1.58 eV, 32% less in size than r²SCAN+rVV10's -2.33, so it may miss an oxide. The precursor's carbon has no sink in the model's main runs, so any that stays shuts the face, and limits the growth by assumption. A lack of deposition by the precursor alone, or a window's upper end, is therefore no sign that it's stable. In the other limit, if its carbon can also become graphite with no barrier, which may be too easy, the precursor alone first goes on depositing at 100 °C in rev-vdW-DF2. Only bare C atoms and chains become graphite, so any other fragments can jam the face, and delay that by over 100 K. At 175 °C in rev-vdW-DF2 the cycles don't settle, but swing, and their mean is given. Such swings need the model's uniform layer, and may not be real. Near or below the simulated amounts of C*, DFT's layers rebuild the face or react, so their saturation is unsure, and a real face may go on reacting.", "r²SCAN+rVV10": 0.0, "RPBE": 0.0}, {"member": "NH3", "note": "With shared crowding, 0 K. The precursor's own deposition leaves 0 K of rev-vdW-DF2's window if its carbon can also become graphite with no barrier. At 375 °C rev-vdW-DF2 favours solid C after Co(CH2CHCH2)(CO)3, by 1.08 eV an atom. The model keeps such atoms on top, for another dose to remove, so a real film may be less pure, or that solid. With no Hubbard U, rev-vdW-DF2 forms CoO from its elements with a static energy of -1.58 eV, 32% less in size than r²SCAN+rVV10's -2.33, so it may miss an oxide. The precursor's carbon has no sink in the model's main runs, so any that stays shuts the face, and limits the growth by assumption. A lack of deposition by the precursor alone, or a window's upper end, is therefore no sign that it's stable. In the other limit, if its carbon can also become graphite with no barrier, which may be too easy, the precursor alone first goes on depositing at 100 °C in rev-vdW-DF2. Only bare C atoms and chains become graphite, so any other fragments can jam the face, and delay that by over 100 K. Growth counts as self-limited at 650 °C in RPBE, though it's unlimited at a lower temperature. Only thresholds tell the two apart, so it may still rise in step with the dose. Near or below the simulated amounts of C*, DFT's layers rebuild the face or react, so their saturation is unsure, and a real face may go on reacting.", "rev-vdW-DF2": 25.0, "r²SCAN+rVV10": 0.0, "optB88-vdW": 50.0, "RPBE": 0.0}, {"member": "NH3 and then H2", "note": "With shared crowding, 250 K. The precursor's own deposition leaves 0 K of rev-vdW-DF2's window if its carbon can also become graphite with no barrier. At 350 °C rev-vdW-DF2 favours solid C after Co(CH2CHCH2)(CO)3, by 1.08 eV an atom; and C after NH3, by 0.50 eV an atom. The model keeps such atoms on top, for another dose to remove, so a real film may be less pure, or that solid. With no Hubbard U, rev-vdW-DF2 forms CoO from its elements with a static energy of -1.58 eV, 32% less in size than r²SCAN+rVV10's -2.33, so it may miss an oxide. The precursor's carbon has no sink in the model's main runs, so any that stays shuts the face, and limits the growth by assumption. A lack of deposition by the precursor alone, or a window's upper end, is therefore no sign that it's stable. In the other limit, if its carbon can also become graphite with no barrier, which may be too easy, the precursor alone first goes on depositing at 100 °C in rev-vdW-DF2. Only bare C atoms and chains become graphite, so any other fragments can jam the face, and delay that by over 100 K. Near or below the simulated amounts of C*, DFT's layers rebuild the face or react, so their saturation is unsure, and a real face may go on reacting.", "r²SCAN+rVV10": 0.0, "optB88-vdW": 175.0, "RPBE": 175.0}, {"member": "O2", "note": "With shared crowding, 0 K. The precursor's own deposition leaves 25 K of rev-vdW-DF2's window if its carbon can also become graphite with no barrier. At 250 °C rev-vdW-DF2 favours solid C after Co(CH2CHCH2)(CO)3, by 1.08 eV an atom; and Co3O4 after O2, by 0.77 eV an atom. The model keeps such atoms on top, for another dose to remove, so a real film may be less pure, or that solid. With O2 or O3 alone, all 12 checked published processes of Co, Cu, Ni and W gave oxides, which can't grow in these cycles, so the growth of metallic Co is probably false. With no Hubbard U, rev-vdW-DF2 forms CoO from its elements with a static energy of -1.58 eV, 32% less in size than r²SCAN+rVV10's -2.33, so it may miss an oxide. The precursor's carbon has no sink in the model's main runs, so any that stays shuts the face, and limits the growth by assumption. A lack of deposition by the precursor alone, or a window's upper end, is therefore no sign that it's stable. In the other limit, if its carbon can also become graphite with no barrier, which may be too easy, the precursor alone first goes on depositing at 100 °C in rev-vdW-DF2. Only bare C atoms and chains become graphite, so any other fragments can jam the face, and delay that by over 100 K. CoO leaves as fast as its vapour pressure in the model allows at 650 °C in RPBE. That rate is an upper bound, and the pressure can be several powers of ten off, so any etching, onset or end of growth there is unsure. Near or below the simulated amounts of C*, DFT's layers rebuild the face or react, so their saturation is unsure, and a real face may go on reacting.", "rev-vdW-DF2": 325.0, "optB88-vdW": 300.0, "RPBE": 250.0}, {"member": "O2 and then CH3OH", "note": "With shared crowding, 0 K. The precursor's own deposition leaves 75 K of rev-vdW-DF2's window if its carbon can also become graphite with no barrier. At 225 °C rev-vdW-DF2 favours solid C after Co(CH2CHCH2)(CO)3, by 1.08 eV an atom; and Co3O4 after O2, by 0.78 eV an atom; and C after CH3OH, by 0.34 eV an atom. The model keeps such atoms on top, for another dose to remove, so a real film may be less pure, or that solid. With no Hubbard U, rev-vdW-DF2 forms CoO from its elements with a static energy of -1.58 eV, 32% less in size than r²SCAN+rVV10's -2.33, so it may miss an oxide. The precursor's carbon has no sink in the model's main runs, so any that stays shuts the face, and limits the growth by assumption. A lack of deposition by the precursor alone, or a window's upper end, is therefore no sign that it's stable. In the other limit, if its carbon can also become graphite with no barrier, which may be too easy, the precursor alone first goes on depositing at 100 °C in rev-vdW-DF2. Only bare C atoms and chains become graphite, so any other fragments can jam the face, and delay that by over 100 K. CoO leaves as fast as its vapour pressure in the model allows at 650 °C in RPBE. That rate is an upper bound, and the pressure can be several powers of ten off, so any etching, onset or end of growth there is unsure. Near or below the simulated amounts of C*, DFT's layers rebuild the face or react, so their saturation is unsure, and a real face may go on reacting.", "rev-vdW-DF2": 375.0, "optB88-vdW": 350.0, "RPBE": 250.0}, {"member": "O2 and then H2", "note": "The precursor's own deposition leaves 50 K of rev-vdW-DF2's window if its carbon can also become graphite with no barrier. At 250 °C rev-vdW-DF2 favours solid C after Co(CH2CHCH2)(CO)3, by 1.08 eV an atom; and Co3O4 after O2, by 0.77 eV an atom. The model keeps such atoms on top, for another dose to remove, so a real film may be less pure, or that solid. With no Hubbard U, rev-vdW-DF2 forms CoO from its elements with a static energy of -1.58 eV, 32% less in size than r²SCAN+rVV10's -2.33, so it may miss an oxide. The precursor's carbon has no sink in the model's main runs, so any that stays shuts the face, and limits the growth by assumption. A lack of deposition by the precursor alone, or a window's upper end, is therefore no sign that it's stable. In the other limit, if its carbon can also become graphite with no barrier, which may be too easy, the precursor alone first goes on depositing at 100 °C in rev-vdW-DF2. Only bare C atoms and chains become graphite, so any other fragments can jam the face, and delay that by over 100 K. CoO leaves as fast as its vapour pressure in the model allows at 650 °C in RPBE. That rate is an upper bound, and the pressure can be several powers of ten off, so any etching, onset or end of growth there is unsure. Near or below the simulated amounts of C*, DFT's layers rebuild the face or react, so their saturation is unsure, and a real face may go on reacting.", "rev-vdW-DF2": 350.0, "optB88-vdW": 325.0, "RPBE": 300.0}, {"member": "O2 and then NH3", "note": "With shared crowding, 0 K. The precursor's own deposition leaves 25 K of rev-vdW-DF2's window if its carbon can also become graphite with no barrier. At 250 °C rev-vdW-DF2 favours solid C after Co(CH2CHCH2)(CO)3, by 1.08 eV an atom; and Co3O4 after O2, by 0.77 eV an atom; and Co3O4 after NH3, by 0.62 eV an atom. The model keeps such atoms on top, for another dose to remove, so a real film may be less pure, or that solid. With no Hubbard U, rev-vdW-DF2 forms CoO from its elements with a static energy of -1.58 eV, 32% less in size than r²SCAN+rVV10's -2.33, so it may miss an oxide. The precursor's carbon has no sink in the model's main runs, so any that stays shuts the face, and limits the growth by assumption. A lack of deposition by the precursor alone, or a window's upper end, is therefore no sign that it's stable. In the other limit, if its carbon can also become graphite with no barrier, which may be too easy, the precursor alone first goes on depositing at 100 °C in rev-vdW-DF2. Only bare C atoms and chains become graphite, so any other fragments can jam the face, and delay that by over 100 K. CoO leaves as fast as its vapour pressure in the model allows at 650 °C in RPBE. That rate is an upper bound, and the pressure can be several powers of ten off, so any etching, onset or end of growth there is unsure. Near or below the simulated amounts of C*, DFT's layers rebuild the face or react, so their saturation is unsure, and a real face may go on reacting.", "rev-vdW-DF2": 325.0, "optB88-vdW": 300.0, "RPBE": 250.0}, {"member": "O3", "note": "With shared crowding, 0 K. The precursor's own deposition leaves 25 K of rev-vdW-DF2's window if its carbon can also become graphite with no barrier. At 250 °C rev-vdW-DF2 favours solid C after Co(CH2CHCH2)(CO)3, by 1.08 eV an atom; and Co3O4 after O3, by 0.87 eV an atom. The model keeps such atoms on top, for another dose to remove, so a real film may be less pure, or that solid. With O2 or O3 alone, all 12 checked published processes of Co, Cu, Ni and W gave oxides, which can't grow in these cycles, so the growth of metallic Co is probably false. With no Hubbard U, rev-vdW-DF2 forms CoO from its elements with a static energy of -1.58 eV, 32% less in size than r²SCAN+rVV10's -2.33, so it may miss an oxide. The precursor's carbon has no sink in the model's main runs, so any that stays shuts the face, and limits the growth by assumption. A lack of deposition by the precursor alone, or a window's upper end, is therefore no sign that it's stable. In the other limit, if its carbon can also become graphite with no barrier, which may be too easy, the precursor alone first goes on depositing at 100 °C in rev-vdW-DF2. Only bare C atoms and chains become graphite, so any other fragments can jam the face, and delay that by over 100 K. CoO leaves as fast as its vapour pressure in the model allows at 650 °C in RPBE. That rate is an upper bound, and the pressure can be several powers of ten off, so any etching, onset or end of growth there is unsure. Near or below the simulated amounts of C*, DFT's layers rebuild the face or react, so their saturation is unsure, and a real face may go on reacting.", "rev-vdW-DF2": 325.0, "optB88-vdW": 300.0, "RPBE": 250.0}, {"member": "O3 and then H2", "note": "The precursor's own deposition leaves 50 K of rev-vdW-DF2's window if its carbon can also become graphite with no barrier. At 250 °C rev-vdW-DF2 favours solid C after Co(CH2CHCH2)(CO)3, by 1.08 eV an atom; and Co3O4 after O3, by 0.87 eV an atom. The model keeps such atoms on top, for another dose to remove, so a real film may be less pure, or that solid. With no Hubbard U, rev-vdW-DF2 forms CoO from its elements with a static energy of -1.58 eV, 32% less in size than r²SCAN+rVV10's -2.33, so it may miss an oxide. The precursor's carbon has no sink in the model's main runs, so any that stays shuts the face, and limits the growth by assumption. A lack of deposition by the precursor alone, or a window's upper end, is therefore no sign that it's stable. In the other limit, if its carbon can also become graphite with no barrier, which may be too easy, the precursor alone first goes on depositing at 100 °C in rev-vdW-DF2. Only bare C atoms and chains become graphite, so any other fragments can jam the face, and delay that by over 100 K. CoO leaves as fast as its vapour pressure in the model allows at 650 °C in RPBE. That rate is an upper bound, and the pressure can be several powers of ten off, so any etching, onset or end of growth there is unsure. Near or below the simulated amounts of C*, DFT's layers rebuild the face or react, so their saturation is unsure, and a real face may go on reacting.", "rev-vdW-DF2": 350.0, "optB88-vdW": 325.0, "RPBE": 300.0}, {"member": "chd", "note": "With no Hubbard U, rev-vdW-DF2 forms CoO from its elements with a static energy of -1.58 eV, 32% less in size than r²SCAN+rVV10's -2.33, so it may miss an oxide. The precursor's carbon has no sink in the model's main runs, so any that stays shuts the face, and limits the growth by assumption. A lack of deposition by the precursor alone, or a window's upper end, is therefore no sign that it's stable. In the other limit, if its carbon can also become graphite with no barrier, which may be too easy, the precursor alone first goes on depositing at 100 °C in rev-vdW-DF2. Only bare C atoms and chains become graphite, so any other fragments can jam the face, and delay that by over 100 K. Near or below the simulated amounts of C*, DFT's layers rebuild the face or react, so their saturation is unsure, and a real face may go on reacting.", "rev-vdW-DF2": 0.0, "r²SCAN+rVV10": 0.0, "optB88-vdW": 0.0, "RPBE": 0.0}]}]}